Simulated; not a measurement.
{"formula": "Ra3Y2Cu2PtO10", "space_group": "C2/m", "property": "effective masses", "method": {"name": "r²SCAN without spin–orbit coupling or phonons, as the bare bands' conductivity masses, averaged over each edge's carriers at 300 K", "program": "The DFT code and BoltzTraP2 26.3.1"}, "notes": ["A carrier's mass is the harmonic mean over directions.", "The distance to the next band is the least at one k-point, among the states within 0.1 eV of the edge.", "Spin–orbit coupling on its heavy atoms can change the masses markedly.", "The moments are held in their order, which a real crystal may have lost at 300 K. Another order, even of nearly the same energy, can halve or double a heavy mass.", "Values are capped at 50 mₑ. A heavier mass is only rough, and the interpolation's noise can make it far too light.", "Coordinates of k are in the reciprocal axes of the conventional cell.", "The remaining notes are on the crystal's structure and ground state.", "Nearly all the compounds of Ra from which the hull is built are copies of like elements' compounds, so a missing competing phase is likelier than usual.", "r²SCAN can choose the wrong magnetic order, or give one to a crystal that really has none."], "caution": "Some of these results are doubtful; see the notes after them.", "structure": {"cell": {"a": 12.655, "b": 5.926, "c": 7.431, "beta": 105.31}, "sites": [["Ra", "2a", 0, 0, 0], ["Ra", "4i", 0.1527, 0, 0.5382], ["Y", "4i", 0.3109, 0, 0.1251], ["Cu", "4i", 0.4086, 0, 0.7975], ["Pt", "2d", 0, 0.5, 0.5], ["O", "4i", 0.3356, 0, 0.4478], ["O", "8j", 0.0159, 0.2869, 0.7196], ["O", "8j", 0.1852, 0.2739, 0.1291]], "relaxed_in": "r²SCAN", "starting_structure": "a guess, made by putting other elements into another crystal's structure, with its cell estimated from like compounds, by learned potentials and a fit to DFT's volumes"}, "values": {"electron_mass_mₑ": 32, "electron_masses_by_direction_mₑ": {"along a": 16, "along b": 35, "normal to the ab plane": "over 50"}, "electron_density_of_states_mass_mₑ": 24, "effective_density_of_conduction_states_at_300_K_per_cm3": 3e+21, "conduction_bottom_at": "near k = (1, 0.27, −0.49)", "distance_to_the_next_conduction_band_of_its_spin_eV": 1.25, "hole_mass_mₑ": 4.9, "hole_masses_by_direction_mₑ": {"along b": 3.4, "at 17° from a": 3.9, "at 17° from the normal to the ab plane": 16}, "hole_density_of_states_mass_mₑ": 4.4, "effective_density_of_valence_states_at_300_K_per_cm3": 2.3e+20, "valence_top_at": "Γ", "distance_to_the_next_valence_band_of_its_spin_eV": 0.09}, "ground_state": {"method": "r²SCAN", "program": "dft", "energy_above_hull_meV_per_atom": 0, "magnetic_order": "antiferromagnetic"}, "notes_on_the_results": {"notes": ["Electrons, whose edge lies at a point near k = (1, 0.27, −0.49): 15.7 mₑ along a, 35.2 along b and 920 normal to the ab plane, with a harmonic mean of 32.1. Their density-of-states mass, with all bands and valleys, is 24.2 mₑ. At the edge's own wavevector, the next band of its spin lies 1.48 eV higher. Among the states within 0.1 eV of the edge, that vertical distance falls to about 1.25 eV.", "HSE06 puts the conduction bottom near k = (1, 0.2, 0), so the electrons' masses may differ from these.", "The gap of these bands, 1.43 eV, is well under HSE06's, 3.33, but HSE06 can overstate the gaps of such compounds, so either may be the nearer.", "The remaining notes are on the crystal's structure and ground state.", "Without a U, the gap in r²SCAN of a compound with moments on an open d shell can be several times too narrow."], "on_the_method": {"known_error": "We have no test on magnets or on bands as narrow as its electrons' and holes', whose masses depend strongly on the functional, and whose real carriers often hop as small polarons."}}, "run_times": {"this_property": ["r²SCAN single point with band energies, 5 runs (18 atoms, 162 k-points, spin-polarised): from 1.9 min (bands at 1 k-point) to 6.0 min (bands at 320 k-points) on 16 vCPUs, summing to 15 min.", "BoltzTraP2, band interpolation and Boltzmann transport (18 atoms, 8 bands, 147 irreducible k-points): 6 s on 4 vCPUs (Intel Xeon).", "Together these used 4.0 vCPU-hours."]}}